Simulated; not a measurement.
{"material": "amorphous Si₉₀Ta₁₀ oxynitride with 40% N", "family": "silicate, aluminate and oxynitride glasses", "design": {"Al": 0, "Mg": 0, "Sr": 0, "La": 0, "Y": 0, "Sc": 0, "Ta": 10, "Ti": 0, "nitrogen": 40}, "nominal_atomic_percent": {"Si": 33.23, "Ta": 3.69, "O": 37.85, "N": 25.23}, "method": "One small cell of this glass, which a learned potential quenched from the melt. r²SCAN in the DFT code relaxed the atoms without spin, in a cell whose volume the potential had set, and HSE06 was run on the result. A gap lies between a cell's highest filled and lowest empty levels at Γ, so tail and defect states count. The formation energy is from the elements' crystals and O₂ and N₂ molecules, with no correction. The quench is many orders of magnitude faster than any real melt's, and the glass has no hydrogen or pores, so a deposited film may be denser or lighter. This composition may crystallise, unmix or lose nitrogen when it is really melted.", "check_against_measurements": "None of these values has been checked against measurements.", "atoms_in_the_cell": {"N": 21, "O": 30, "Si": 27, "Ta": 3}, "shows_crystalline_order": false, "formation_energy_ev_per_atom": -2.031, "r2scan_gap_ev": 3.048, "hse06_gap_ev": 4.011, "relaxation": {"converged": true, "steps": 8, "energy_change_ev": -0.267, "largest_force_left_ev_per_angstrom": 0.046}, "structure_from_the_learned_potential": {"cubic_cell_side_angstrom": 10.199, "positions_angstrom": {"N": [[4.493, 4.927, 0.196], [1.983, 3.671, 1.435], [7.782, 6.972, 6.746], [3.023, 2.476, 6.817], [9.514, 5.01, 1.175], [6.733, 6.403, 1.254], [0.187, 2.711, 6.165], [6.002, 6.6, 4.743], [7.934, 1.479, 2.26], [1.126, 5.175, 3.508], [4.782, 7.986, 1.231], [1.009, 0.961, 8.293], [7.295, 5.083, 9.14], [2.909, 2.709, 3.947], [0.21, 2.433, 3.164], [9.877, 10.13, 2.113], [9.842, 8.52, 7.883], [7.792, 4.265, 6.357], [3.087, 6.852, 5.077], [10.022, 2.378, 0.328], [0.407, 8.751, 0.04]], "O": [[4.954, 7.299, 7.032], [2.966, 9.537, 10.027], [0.396, 6.887, 5.662], [8.747, 2.484, 8.208], [4.526, 4.476, 5.172], [8.875, 7.08, 9.894], [2.128, 8.453, 2.045], [10.025, 7.444, 2.448], [4.347, 5.743, 2.803], [6.62, 3.257, 0.632], [8.154, 1.828, 5.55], [2.4, 7.879, 7.678], [9.598, 5.685, 7.738], [1.614, 4.443, 9.446], [4.868, 1.031, 4.747], [3.671, 9.362, 6.031], [8.83, 0.208, 9.428], [7.248, 8.776, 9.978], [3.516, 2.522, 9.518], [6.868, 3.81, 3.302], [2.038, 4.622, 5.831], [7.171, 8.961, 2.378], [5.021, 0.924, 7.485], [3.639, 0.204, 2.421], [5.173, 2.145, 2.413], [5.435, 3.38, 8.266], [8.732, 9.935, 4.362], [8.737, 5.714, 3.775], [1.23, 0.555, 5.587], [6.271, 9.237, 5.944]], "Si": [[5.929, 4.144, 9.629], [8.107, 5.826, 0.311], [9.962, 5.839, 2.665], [1.433, 1.714, 6.805], [4.425, 5.979, 4.416], [6.534, 8.153, 1.091], [9.584, 7.153, 6.945], [9.713, 1.491, 9.084], [6.669, 2.631, 2.134], [1.616, 3.499, 3.072], [9.646, 1.638, 1.818], [7.976, 5.443, 7.615], [4.074, 1.474, 3.377], [4.241, 2.273, 8.042], [6.321, 7.614, 6.141], [8.757, 2.87, 6.646], [3.013, 3.921, 0.074], [1.574, 5.946, 5.018], [8.268, 10.044, 2.802], [3.193, 3.535, 5.463], [8.943, 8.704, 9.446], [0.549, 3.958, 0.444], [3.448, 9.134, 1.352], [3.484, 7.814, 6.471], [4.971, 6.201, 1.353], [5.008, 0.084, 6.067], [0.557, 8.699, 1.71]], "Ta": [[7.263, 5.063, 4.617], [1.449, 9.211, 8.74], [9.864, 1.305, 4.735]]}}, "structure_relaxed_by_dft": {"cubic_cell_side_angstrom": 10.199, "positions_angstrom": {"N": [[4.488, 4.942, 0.19], [2.0, 3.713, 1.426], [7.79, 6.911, 6.699], [3.049, 2.45, 6.8], [9.536, 5.037, 1.171], [6.731, 6.427, 1.242], [0.213, 2.598, 6.078], [5.991, 6.588, 4.771], [7.944, 1.497, 2.267], [1.142, 5.201, 3.516], [4.77, 8.001, 1.214], [0.997, 0.916, 8.238], [7.315, 5.069, 9.156], [2.895, 2.712, 3.948], [0.233, 2.451, 3.105], [9.892, 10.172, 2.199], [9.814, 8.524, 7.892], [7.84, 4.261, 6.341], [3.094, 6.847, 5.127], [10.027, 2.392, 0.271], [0.375, 8.832, 0.048]], "O": [[4.956, 7.242, 7.092], [2.943, 9.519, 10.013], [0.405, 6.878, 5.697], [8.76, 2.442, 8.103], [4.504, 4.47, 5.169], [8.881, 7.104, 9.912], [2.137, 8.507, 2.072], [10.047, 7.476, 2.415], [4.33, 5.769, 2.804], [6.591, 3.274, 0.675], [8.203, 1.886, 5.359], [2.356, 7.72, 7.765], [9.607, 5.686, 7.775], [1.61, 4.416, 9.408], [4.752, 0.925, 4.791], [3.612, 9.339, 6.285], [8.798, 0.236, 9.438], [7.205, 8.768, 9.914], [3.505, 2.523, 9.515], [6.947, 3.879, 3.306], [2.005, 4.604, 5.84], [7.138, 8.99, 2.327], [5.043, 0.949, 7.528], [3.666, 0.265, 2.355], [5.226, 2.183, 2.565], [5.443, 3.402, 8.271], [8.651, 9.879, 4.377], [8.775, 5.805, 3.77], [1.292, 0.518, 5.491], [6.207, 9.212, 5.992]], "Si": [[5.929, 4.155, 9.647], [8.119, 5.855, 0.314], [9.995, 5.873, 2.649], [1.461, 1.648, 6.747], [4.421, 5.976, 4.425], [6.513, 8.174, 1.043], [9.588, 7.148, 6.975], [9.71, 1.477, 9.027], [6.697, 2.669, 2.184], [1.619, 3.508, 3.058], [9.637, 1.666, 1.775], [8.004, 5.404, 7.624], [4.06, 1.464, 3.408], [4.247, 2.293, 8.052], [6.297, 7.588, 6.181], [8.792, 2.835, 6.534], [3.01, 3.938, 0.049], [1.576, 5.949, 5.04], [8.236, 10.046, 2.819], [3.168, 3.53, 5.466], [8.911, 8.734, 9.437], [0.563, 3.969, 0.434], [3.447, 9.158, 1.341], [3.464, 7.742, 6.589], [4.976, 6.217, 1.355], [4.946, 0.052, 6.15], [0.574, 8.752, 1.713]], "Ta": [[7.32, 5.12, 4.637], [1.458, 9.18, 8.731], [9.911, 1.21, 4.629]]}}, "run_times": ["a learned potential's quench at 7 K/ps in LAMMPS, 4 melts to a run, 4 runs (398 to 401 atoms): 3,224 to 5,412 s each on 4 vCPUs (AMD EPYC, Intel Xeon).", "a learned potential's quench of 6 small cells in LAMMPS (81 atoms): 264 s on 4 vCPUs (AMD EPYC).", "r²SCAN relaxation, 6 runs (76 to 84 atoms): 23 to 86 s each on 16 vCPUs (AMD EPYC, Intel Xeon).", "r²SCAN single point, 6 runs (76 to 84 atoms): 5 to 22 s each on 16 vCPUs (AMD EPYC, Intel Xeon).", "HSE06 single point, 6 runs (76 to 84 atoms): 10 to 24 s each on 16 vCPUs (AMD EPYC, Intel Xeon)."]}